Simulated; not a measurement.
{"material": "Fm-3m LaBi(100) on P4₂/nmc HfO₂(001)", "family": "metals on semiconductors and insulators", "design": {"substrate": "HfO2 P4_2/nmc", "film": "LaBi", "fit": 1}, "method": "One abrupt interface between two stoichiometric slabs in vacuum, at 0 K, with the film strained to the substrate. Indices are on the axes of each space group's standard setting. Each crystal was relaxed beforehand in r²SCAN+rVV10 in VASP. The learned potential PET-MAD ranked its faces and endings, and with D3 chose the arrangement, and but for magnetic metals and some other magnets set the film's thinning and inner displacements and each slab's far face, which DFT holds as they are. r²SCAN+rVV10 in our DFT code (PAW, 480 eV, dipole correction) relaxed up to 6 Å on each side of the interface, and the same atoms of each slab alone, for up to three pairs of endings. The values are those of the pair with the highest work of separation less the cost of its two cuts, which is the potential's less what the bare slabs gain in DFT. Band edges are those of the unstrained bulk crystals in HSE06, plus any spin–orbit shift from r²SCAN in VASP, lined up by the atoms' potentials in each slab's middle, and followed to the interface along any field there.", "check_against_measurements": {"summary": "The barriers were compared with published measurements on 249 pairs, whatever face was measured and with a pair's two barriers related by its measured gap, and were 0.45 eV off for electrons and 0.53 for holes (root mean square), with the largest misses on wide gaps. Their differences between two substrates under one metal beat predicting none, though for electrons only narrowly without the gaps of over 5 eV, but those between two metals on one substrate didn't: they were 0.44 eV off against 0.38, though 70% of those measured at 0.2 eV or more had the right sign. The works were compared with those of 62 pairs, mostly from liquid drops on ceramics or glass and then raised by 28% (the median by which the solid metals' calculated surface energies exceed their liquids' measured surface tensions), and were 0.76 J/m² too high on average, most of all on nitrides, SiC and diamond, and their differences were worse than predicting none (1.04 against 0.54 J/m²). The dipole is unchecked. Where two metals' barriers were calculated to differ by 0.65 eV or more, the measured difference was typically a third of that, so a ranking of metals is the calculation's, and may not hold in real contacts. The 25 electron barriers that were calculated at 0.6 eV or less, with 1.5 eV or more for holes, were 0.5 eV too low on average. About a fifth of the library was added after this comparison: most of its magnets, ordered alloys and semimetals, every crystal of over 24 atoms, and those with Pr, Nd or a noble gas. Eleven electron barriers with those metals, seven of them Cr's, were then 0.77 eV off, or 0.43 without Cr on BN, which was 2.2 eV too low. Three more were stopped unfinished.", "properties": {"electron barrier": {"bar": "missed, with an error in a change of substrate of 0.63 eV, against a bar of 0.40 and 1.31 for predicting no change", "least_change_taken_as_resolved": "0.65 eV"}, "hole barrier": {"bar": "missed, with an error in a change of substrate of 0.80 eV, against a bar of 0.40 and 1.71 for predicting no change", "least_change_taken_as_resolved": "0.8 eV"}}, "failed": {"a barrier's change between two metals on one substrate": "an error of 0.44 eV, against a bar of 0.40 and 0.38 for predicting no change", "work of separation": "an error in a change of 1.04 J/m², against a bar of 0.45 and 0.54 for predicting no change"}}, "known_limit": "Against measurements of liquid metals on crystals with a gap, this method's works of separation did worse than predicting no change. They are those of ideal, clean faces, and can be many times the measured ones, above all on diamond, SiC and nitrides.", "warnings": ["Nothing tests how far the two crystals would react in time, or whether this interface could be grown. Other faces, endings or oxygen contents can give very different values."], "caution": "Some of these results are doubtful; see the notes after them.", "substrate": {"formula": "HfO2", "space_group": "P4_2/nmc", "lattice_lengths_A": [3.564, 3.564, 5.152], "face": "(001)", "cells_in_the_ending": 1, "outer_planes_before_relaxing": "O, Hf at 1.0 Å, O at 2.1 Å, O at 2.6 Å", "on_the_relaxed_bare_face": "each element's outermost atom lies at a depth of 0.0 Å for O and 0.9 Å for Hf", "hse06_gap_eV": 6.3, "r2scan_rvv10_gap_without_spin_orbit_coupling_eV": 5.16, "spin_orbit_coupling_included": true, "bare_ionisation_energy_eV": 9.05, "bare_electron_affinity_eV": 2.74}, "film": {"formula": "LaBi", "space_group": "Fm-3m", "lattice_lengths_A": [6.63, 6.63, 6.63], "face": "(100)", "cells_in_the_ending": 1, "outer_planes_before_relaxing": "LaBi, LaBi at 3.3 Å", "on_the_relaxed_bare_face": "each element's outermost atom lies at a depth of 0.0 Å for Bi and 0.2 Å for La", "note": "The lattice lengths are the unstrained crystal's, and the bare levels the strained film's.", "bare_work_function_eV": 3.85}, "fit": "5 cells of LaBi(100) on 9 of HfO₂(001), with [031] along [100], in 114.3 Å² and 229 atoms; the film is strained by +2.0% and +2.0% in the plane and −0.3% along its normal", "values": {"electron_barrier_eV": 1.37, "hole_barrier_eV": 4.94, "work_of_separation_J_per_m2": 0.81, "shortest_distance_across_A": 2.42, "interface_dipole_eV": -0.26}, "standard_errors": {"electron_barrier_eV": 0.19, "hole_barrier_eV": 0.19, "interface_dipole_eV": 0.19}, "definitions": {"electron_barrier_eV": "The substrate's conduction edge less the Fermi level.", "hole_barrier_eV": "The Fermi level less the substrate's valence edge.", "work_of_separation_J_per_m2": "The energy to part the interface into two relaxed slabs, with the film still strained.", "shortest_distance_across_A": "The shortest distance between an atom of the substrate and one of the film.", "interface_dipole_eV": "How far joining raises the film's levels against the substrate's, from where a common vacuum level puts them.", "standard_errors": "Rough allowances for tied endings, a field in a slab, charge in r²SCAN's bands or a semimetal's gap on the k-mesh. They aren't statistical, and leave out the method's own error."}, "search": ["the learned potential PET-MAD, with D3's dispersion, relaxed 32 placings, and has a work of separation of 0.94 J/m² for this one", "HfO₂ ends, before relaxing and in one cell of its face, in O, Hf at 1.0 Å, O at 2.1 Å, O at 2.6 Å", "LaBi ends, before relaxing and in one cell of its face, in LaBi, LaBi at 3.3 Å"], "other_endings": [], "bonding": "shortest distance across 2.42 Å (La–O, the film's atom first); contacts within 1.17 times their covalent radii and 0.7 Å of both atoms' shortest: La–O 7.0 per nm² at 2.42–2.92 Å, Bi–Hf 3.5 per nm² at 3.05–3.57 Å", "structure": {"cell_A": [[10.693, 0.0, 0.0], [0.0, 10.693, 0.0], [0.0, 0.0, 43.2]], "symbols": "O Hf O O Hf O O Hf O O Hf O O Hf O O Hf O O Hf O O Hf O O Hf O O Hf O O Hf O O Hf O O Hf O O Hf O O Hf O O Hf O O Hf O O Hf O O Hf O O Hf O O Hf O O Hf O O Hf O O Hf O O Hf O O Hf O O Hf O O Hf O O Hf O O Hf O O Hf O O Hf O O Hf O O Hf O O Hf O O Hf O O Hf O O Hf O O Hf O O Hf O O Hf O O Hf O O Hf O O Hf O O Hf O O Hf O O Hf O O Hf O O Hf O O Hf O O Hf O O Hf O O Hf O O Hf O O Hf O O Hf O O Hf O O Hf O O Hf O O Hf O O Hf O O Hf O O Hf O La Bi La Bi La Bi La Bi La Bi La Bi La Bi La Bi La Bi La Bi La Bi La Bi La Bi La Bi La Bi La Bi La Bi La Bi La Bi La Bi", "substrate_atoms": 189, "positions_from_the_learned_potential_A": [[1.76, 0.01, 6.64], [1.76, 1.79, 7.58], [10.67, 1.79, 8.52], [1.76, 0.01, 9.25], [10.67, 0.0, 10.22], [10.69, 1.78, 11.22], [1.78, 0.0, 11.82], [1.78, 1.78, 12.83], [0.0, 1.78, 13.87], [1.78, 0.0, 14.37], [0.0, 0.0, 15.41], [0.0, 1.78, 16.45], [1.78, 0.0, 16.95], [1.78, 1.78, 17.98], [0.01, 1.95, 18.99], [1.89, 0.2, 19.61], [0.08, 0.01, 20.57], [0.35, 1.89, 21.5], [1.82, 10.59, 22.27], [1.84, 1.82, 22.97], [0.32, 1.68, 24.26], [1.76, 3.57, 6.64], [1.76, 5.35, 7.58], [10.67, 5.36, 8.52], [1.76, 3.57, 9.25], [10.67, 3.56, 10.22], [10.69, 5.35, 11.22], [1.78, 3.56, 11.82], [1.78, 5.35, 12.83], [0.0, 5.35, 13.87], [1.78, 3.56, 14.37], [0.0, 3.56, 15.41], [0.0, 5.35, 16.45], [1.78, 3.56, 16.95], [1.78, 5.35, 17.98], [10.65, 5.38, 19.07], [1.81, 3.83, 19.72], [10.66, 3.56, 20.46], [10.34, 5.15, 21.65], [2.07, 3.79, 22.5], [1.73, 5.27, 23.74], [10.4, 5.14, 24.36], [1.76, 7.14, 6.64], [1.76, 8.92, 7.58], [10.67, 8.92, 8.52], [1.76, 7.14, 9.25], [10.67, 7.13, 10.22], [10.69, 8.91, 11.22], [1.78, 7.13, 11.82], [1.78, 8.91, 12.83], [0.0, 8.91, 13.87], [1.78, 7.13, 14.37], [0.0, 7.13, 15.41], [0.0, 8.91, 16.45], [1.78, 7.13, 16.95], [1.78, 8.91, 17.98], [0.03, 9.27, 18.95], [1.66, 7.17, 19.64], [10.65, 6.95, 20.75], [10.66, 8.88, 21.53], [1.41, 6.88, 22.6], [1.77, 8.78, 23.23], [10.68, 9.2, 24.11], [5.32, 0.01, 6.64], [5.32, 1.79, 7.58], [3.54, 1.79, 8.52], [5.33, 0.01, 9.25], [3.54, 0.0, 10.22], [3.56, 1.78, 11.22], [5.35, 0.0, 11.82], [5.35, 1.78, 12.83], [3.56, 1.78, 13.87], [5.35, 0.0, 14.37], [3.56, 0.0, 15.41], [3.56, 1.78, 16.45], [5.35, 0.0, 16.95], [5.35, 1.78, 17.98], [3.59, 2.18, 18.96], [5.23, 0.05, 19.63], [3.52, 10.47, 20.72], [3.57, 1.73, 21.53], [5.08, 10.41, 22.47], [5.19, 1.66, 23.13], [3.43, 1.65, 24.22], [5.32, 3.57, 6.64], [5.32, 5.35, 7.58], [3.54, 5.36, 8.52], [5.33, 3.57, 9.25], [3.54, 3.56, 10.22], [3.56, 5.35, 11.22], [5.35, 3.56, 11.82], [5.35, 5.35, 12.83], [3.56, 5.35, 13.87], [5.35, 3.56, 14.37], [3.56, 3.56, 15.41], [3.56, 5.35, 16.45], [5.35, 3.56, 16.95], [5.35, 5.35, 17.98], [3.58, 5.5, 18.99], [5.44, 3.8, 19.64], [3.64, 3.61, 20.62], [3.92, 5.52, 21.54], [5.19, 3.53, 22.34], [5.33, 5.41, 23.15], [3.68, 5.74, 24.25], [5.32, 7.14, 6.64], [5.32, 8.92, 7.58], [3.54, 8.92, 8.52], [5.33, 7.14, 9.25], [3.54, 7.13, 10.22], [3.56, 8.91, 11.22], [5.35, 7.13, 11.82], [5.35, 8.91, 12.83], [3.56, 8.91, 13.87], [5.35, 7.13, 14.37], [3.56, 7.13, 15.41], [3.56, 8.91, 16.45], [5.35, 7.13, 16.95], [5.35, 8.91, 17.98], [3.53, 8.93, 19.07], [5.4, 7.39, 19.72], [3.54, 7.11, 20.43], [3.24, 8.66, 21.64], [5.78, 7.31, 22.64], [5.47, 8.95, 23.73], [3.51, 8.58, 24.29], [8.88, 0.01, 6.64], [8.89, 1.79, 7.58], [7.11, 1.79, 8.52], [8.89, 0.01, 9.25], [7.1, 0.0, 10.22], [7.12, 1.78, 11.22], [8.91, 0.0, 11.82], [8.91, 1.78, 12.83], [7.13, 1.78, 13.87], [8.91, 0.0, 14.37], [7.13, 0.0, 15.41], [7.13, 1.78, 16.45], [8.91, 0.0, 16.95], [8.91, 1.78, 17.98], [7.09, 1.82, 19.06], [8.95, 0.24, 19.69], [7.11, 10.69, 20.47], [6.71, 1.62, 21.6], [9.08, 0.28, 22.46], [8.94, 1.76, 23.74], [6.86, 1.89, 24.27], [8.88, 3.57, 6.64], [8.89, 5.35, 7.58], [7.11, 5.36, 8.52], [8.89, 3.57, 9.25], [7.1, 3.56, 10.22], [7.12, 5.35, 11.22], [8.91, 3.56, 11.82], [8.91, 5.35, 12.83], [7.13, 5.35, 13.87], [8.91, 3.56, 14.37], [7.13, 3.56, 15.41], [7.13, 5.35, 16.45], [8.91, 3.56, 16.95], [8.91, 5.35, 17.98], [7.15, 5.71, 18.98], [8.8, 3.62, 19.62], [7.09, 3.39, 20.71], [7.14, 5.29, 21.6], [8.74, 3.25, 22.45], [8.74, 5.19, 23.15], [7.01, 4.81, 24.17], [8.88, 7.14, 6.64], [8.89, 8.92, 7.58], [7.11, 8.92, 8.52], [8.89, 7.14, 9.25], [7.1, 7.13, 10.22], [7.12, 8.91, 11.22], [8.91, 7.13, 11.82], [8.91, 8.91, 12.83], [7.13, 8.91, 13.87], [8.91, 7.13, 14.37], [7.13, 7.13, 15.41], [7.13, 8.91, 16.45], [8.91, 7.13, 16.95], [8.91, 8.91, 17.98], [7.14, 9.1, 18.99], [8.99, 7.35, 19.68], [7.19, 7.14, 20.65], [7.44, 9.04, 21.54], [8.87, 7.07, 22.4], [9.02, 9.02, 23.03], [7.46, 9.2, 24.32], [0.57, 8.38, 36.41], [8.06, 9.45, 36.56], [1.65, 0.9, 33.29], [0.57, 8.38, 33.22], [0.59, 8.42, 29.99], [1.66, 0.9, 29.88], [1.66, 0.98, 26.35], [0.65, 8.25, 26.8], [2.71, 4.1, 36.41], [10.2, 5.17, 36.56], [3.79, 7.31, 33.29], [2.71, 4.1, 33.22], [2.74, 4.09, 29.9], [3.76, 7.3, 29.94], [3.68, 7.24, 26.39], [2.5, 4.1, 26.69], [6.99, 6.24, 36.41], [3.78, 7.31, 36.56], [8.06, 9.45, 33.29], [6.99, 6.24, 33.22], [6.95, 6.22, 29.97], [8.05, 9.44, 30.0], [7.99, 9.38, 26.66], [6.86, 6.36, 26.75], [9.13, 1.97, 36.41], [5.92, 3.03, 36.56], [10.2, 5.17, 33.29], [9.13, 1.96, 33.22], [9.13, 1.95, 29.98], [10.18, 5.17, 30.04], [10.15, 5.19, 26.75], [9.13, 1.92, 26.8], [4.85, 10.52, 36.41], [1.65, 0.89, 36.56], [5.92, 3.03, 33.29], [4.85, 10.52, 33.22], [4.85, 10.52, 29.86], [5.93, 3.02, 29.88], [6.19, 3.07, 26.31], [4.94, 10.48, 26.64]], "relaxed_positions_A": [[1.76, 0.01, 6.64], [1.76, 1.79, 7.58], [10.67, 1.79, 8.52], [1.76, 0.01, 9.25], [10.67, 0.0, 10.22], [10.69, 1.78, 11.22], [1.78, 0.0, 11.82], [1.78, 1.78, 12.83], [0.0, 1.78, 13.87], [1.78, 0.0, 14.37], [0.0, 0.0, 15.41], [0.0, 1.78, 16.45], [1.78, 0.0, 16.95], [1.78, 1.78, 17.98], [0.02, 1.97, 18.94], [1.88, 0.16, 19.59], [0.07, 0.01, 20.59], [0.38, 1.88, 21.43], [1.83, 10.58, 22.27], [1.83, 1.82, 22.98], [0.27, 1.69, 24.17], [1.76, 3.57, 6.64], [1.76, 5.35, 7.58], [10.67, 5.36, 8.52], [1.76, 3.57, 9.25], [10.67, 3.56, 10.22], [10.69, 5.35, 11.22], [1.78, 3.56, 11.82], [1.78, 5.35, 12.83], [0.0, 5.35, 13.87], [1.78, 3.56, 14.37], [0.0, 3.56, 15.41], [0.0, 5.35, 16.45], [1.78, 3.56, 16.95], [1.78, 5.35, 17.98], [10.65, 5.35, 19.03], [1.81, 3.84, 19.7], [10.65, 3.56, 20.47], [10.33, 5.15, 21.62], [2.07, 3.79, 22.46], [1.74, 5.26, 23.74], [10.41, 5.1, 24.33], [1.76, 7.14, 6.64], [1.76, 8.92, 7.58], [10.67, 8.92, 8.52], [1.76, 7.14, 9.25], [10.67, 7.13, 10.22], [10.69, 8.91, 11.22], [1.78, 7.13, 11.82], [1.78, 8.91, 12.83], [0.0, 8.91, 13.87], [1.78, 7.13, 14.37], [0.0, 7.13, 15.41], [0.0, 8.91, 16.45], [1.78, 7.13, 16.95], [1.78, 8.91, 17.98], [0.02, 9.25, 18.92], [1.65, 7.15, 19.62], [10.65, 6.95, 20.77], [10.64, 8.87, 21.47], [1.4, 6.9, 22.57], [1.79, 8.76, 23.27], [10.67, 9.29, 24.02], [5.32, 0.01, 6.64], [5.32, 1.79, 7.58], [3.54, 1.79, 8.52], [5.33, 0.01, 9.25], [3.54, 0.0, 10.22], [3.56, 1.78, 11.22], [5.35, 0.0, 11.82], [5.35, 1.78, 12.83], [3.56, 1.78, 13.87], [5.35, 0.0, 14.37], [3.56, 0.0, 15.41], [3.56, 1.78, 16.45], [5.35, 0.0, 16.95], [5.35, 1.78, 17.98], [3.58, 2.16, 18.93], [5.23, 0.03, 19.61], [3.52, 10.47, 20.75], [3.57, 1.71, 21.5], [5.11, 10.4, 22.43], [5.19, 1.63, 23.14], [3.43, 1.63, 24.17], [5.32, 3.57, 6.64], [5.32, 5.35, 7.58], [3.54, 5.36, 8.52], [5.33, 3.57, 9.25], [3.54, 3.56, 10.22], [3.56, 5.35, 11.22], [5.35, 3.56, 11.82], [5.35, 5.35, 12.83], [3.56, 5.35, 13.87], [5.35, 3.56, 14.37], [3.56, 3.56, 15.41], [3.56, 5.35, 16.45], [5.35, 3.56, 16.95], [5.35, 5.35, 17.98], [3.58, 5.53, 18.94], [5.43, 3.76, 19.62], [3.64, 3.6, 20.64], [3.95, 5.51, 21.49], [5.17, 3.52, 22.32], [5.33, 5.42, 23.14], [3.67, 5.77, 24.19], [5.32, 7.14, 6.64], [5.32, 8.92, 7.58], [3.54, 8.92, 8.52], [5.33, 7.14, 9.25], [3.54, 7.13, 10.22], [3.56, 8.91, 11.22], [5.35, 7.13, 11.82], [5.35, 8.91, 12.83], [3.56, 8.91, 13.87], [5.35, 7.13, 14.37], [3.56, 7.13, 15.41], [3.56, 8.91, 16.45], [5.35, 7.13, 16.95], [5.35, 8.91, 17.98], [3.53, 8.9, 19.03], [5.41, 7.39, 19.7], [3.54, 7.11, 20.42], [3.22, 8.66, 21.61], [5.81, 7.31, 22.59], [5.52, 8.95, 23.74], [3.57, 8.58, 24.25], [8.88, 0.01, 6.64], [8.89, 1.79, 7.58], [7.11, 1.79, 8.52], [8.89, 0.01, 9.25], [7.1, 0.0, 10.22], [7.12, 1.78, 11.22], [8.91, 0.0, 11.82], [8.91, 1.78, 12.83], [7.13, 1.78, 13.87], [8.91, 0.0, 14.37], [7.13, 0.0, 15.41], [7.13, 1.78, 16.45], [8.91, 0.0, 16.95], [8.91, 1.78, 17.98], [7.09, 1.8, 19.02], [8.95, 0.24, 19.64], [7.12, 10.7, 20.47], [6.7, 1.63, 21.56], [9.07, 0.27, 22.33], [8.92, 1.73, 23.68], [6.88, 1.87, 24.21], [8.88, 3.57, 6.64], [8.89, 5.35, 7.58], [7.11, 5.36, 8.52], [8.89, 3.57, 9.25], [7.1, 3.56, 10.22], [7.12, 5.35, 11.22], [8.91, 3.56, 11.82], [8.91, 5.35, 12.83], [7.13, 5.35, 13.87], [8.91, 3.56, 14.37], [7.13, 3.56, 15.41], [7.13, 5.35, 16.45], [8.91, 3.56, 16.95], [8.91, 5.35, 17.98], [7.15, 5.67, 18.96], [8.79, 3.59, 19.6], [7.09, 3.41, 20.72], [7.15, 5.28, 21.56], [8.77, 3.26, 22.4], [8.74, 5.18, 23.18], [6.99, 4.71, 24.08], [8.88, 7.14, 6.64], [8.89, 8.92, 7.58], [7.11, 8.92, 8.52], [8.89, 7.14, 9.25], [7.1, 7.13, 10.22], [7.12, 8.91, 11.22], [8.91, 7.13, 11.82], [8.91, 8.91, 12.83], [7.13, 8.91, 13.87], [8.91, 7.13, 14.37], [7.13, 7.13, 15.41], [7.13, 8.91, 16.45], [8.91, 7.13, 16.95], [8.91, 8.91, 17.98], [7.14, 9.12, 18.95], [8.99, 7.31, 19.65], [7.19, 7.14, 20.68], [7.45, 9.03, 21.5], [8.87, 7.06, 22.37], [9.03, 9.02, 23.0], [7.51, 9.29, 24.29], [0.61, 8.39, 36.33], [8.1, 9.46, 36.48], [1.68, 0.91, 33.21], [0.61, 8.39, 33.14], [0.65, 8.39, 29.9], [1.7, 0.9, 29.8], [1.69, 0.94, 26.41], [0.72, 8.27, 26.64], [2.75, 4.12, 36.33], [10.24, 5.18, 36.48], [3.82, 7.32, 33.21], [2.75, 4.11, 33.14], [2.76, 4.11, 29.85], [3.83, 7.32, 29.86], [3.73, 7.25, 26.42], [2.6, 4.07, 26.57], [7.02, 6.25, 36.33], [3.82, 7.32, 36.48], [8.1, 9.46, 33.21], [7.03, 6.25, 33.14], [6.99, 6.26, 29.87], [8.12, 9.47, 29.94], [8.09, 9.44, 26.65], [6.98, 6.41, 26.56], [9.16, 1.98, 36.33], [5.96, 3.04, 36.48], [10.24, 5.18, 33.21], [9.16, 1.97, 33.14], [9.16, 1.97, 29.92], [10.21, 5.18, 29.97], [10.23, 5.22, 26.74], [9.19, 1.95, 26.71], [4.89, 10.53, 36.33], [1.68, 0.91, 36.48], [5.96, 3.05, 33.21], [4.89, 10.53, 33.14], [4.9, 10.53, 29.8], [5.96, 3.05, 29.79], [6.23, 3.09, 26.32], [4.99, 10.52, 26.51]], "largest_force_eV_per_A": 0.04}, "notes_on_the_results": {"warnings": ["LaBi has few states at its Fermi level, which its faces, strain or doping can therefore move, and it's calculated without spin–orbit coupling. On this k-mesh its slab shows a gap of 0.39 eV, within which that level is unsure, and the standard errors allow half of it."]}, "run_times": ["structure search with the learned potential PET-MAD and D3 (229 atoms): 794 s on 16 vCPUs (AMD EPYC).", "r²SCAN+rVV10 potentials and edges of a bulk crystal in our DFT code (6 atoms): 4 s on 16 vCPUs (AMD EPYC).", "HSE06 band edges of a bulk crystal in our DFT code (6 atoms): 7 s on 16 vCPUs (AMD EPYC).", "r²SCAN+rVV10 relaxation of a slab in our DFT code, 3 runs (40 to 229 atoms): 138 to 1,653 s each on 16 vCPUs (AMD EPYC, Intel Xeon).", "r²SCAN+rVV10 single point of a slab in our DFT code (229 atoms): 823 s on 60 vCPUs (Intel Xeon).", "r²SCAN+rVV10 single point of a slab in our DFT code, 2 runs (40 to 189 atoms): 171 to 670 s each on 16 vCPUs (Intel Xeon)."]}